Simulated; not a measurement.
{"series": "Adsorption of compounds of Ti on a free monolayer of WS₂", "what_changes": "the ligands", "about": "These values are gathered from the members' own records, and the series may have further members that aren't given here. A pair of members is compared in the methods that have both. The methods disagree on it if two put it in opposite orders, each by more than any stated margin, and it's otherwise too close to tell if one is within that margin. Signs are counted likewise. A percentage is null where the mean size is within the margin. Agreement between methods doesn't show that they're right.", "quantities": [{"quantity": "adsorption energy, in eV", "methods_and_checks": ["Plane-wave PAW DFT, with one adsorbate in a periodic slab's cell. A learned potential proposed the poses, r²SCAN+rVV10 relaxed the best, and the other functionals took its lowest structure, which they relaxed again on metals and left as it was elsewhere, so another form may be lower in them. Each value is for the lowest structure found in which the adsorbate stays whole, counted from the clean slab and the free adsorbate, and is negative for binding. A member that reacted in every start, or in effect in its lowest structure, is missing. Reactions weren't searched for and no barrier was calculated, so a member with no remark on a lower product may be only metastable too. Members can also differ in their cell, as each one's coverage shows, and unlike surfaces in their slab's thickness and in how fully they're ended."], "members": [{"member": "TiCl4", "note": "0.7 per nm²; no bond to the surface; its class is unchecked against measurements", "r²SCAN+rVV10": -0.41, "rev-vdW-DF2": -0.4, "RPBE-D3": -0.5, "HSE06-D3": -0.74, "ωB97M-V": -0.51}, {"member": "Ti(NMe2)4", "note": "0.7 per nm²; no bond to the surface; its class is unchecked against measurements", "r²SCAN+rVV10": -0.68, "rev-vdW-DF2": -0.65, "RPBE-D3": -0.8, "HSE06-D3": -1.03, "ωB97M-V": -0.81}, {"member": "Ti(OiPr)4", "note": "0.7 per nm²; no bond to the surface; its class is unchecked against measurements", "r²SCAN+rVV10": -0.98, "rev-vdW-DF2": -0.94, "RPBE-D3": -1.06, "HSE06-D3": -1.48, "ωB97M-V": -1.22}], "agreement": {"margin": 0.05, "all methods": {"on_each_member's_sign": {"agree": 3, "disagree": 0}, "on_each_pair's_order": {"agree": 3, "disagree": 0}}, "rev-vdW-DF2 against r²SCAN+rVV10": {"on_each_member's_sign": {"agree": 3, "disagree": 0}, "on_each_pair's_order": {"agree": 3, "disagree": 0}, "mean_difference": 0.0267, "mean_absolute_difference_as_percent_of_the_mean_size": 3.9, "mean_absolute_difference_in_changes_between_members_as_percent_of_their_mean_size": 5.3}, "RPBE-D3 against r²SCAN+rVV10": {"on_each_member's_sign": {"agree": 3, "disagree": 0}, "on_each_pair's_order": {"agree": 3, "disagree": 0}, "mean_difference": -0.0967, "mean_absolute_difference_as_percent_of_the_mean_size": 14.0, "mean_absolute_difference_in_changes_between_members_as_percent_of_their_mean_size": 7.0}, "HSE06-D3 against r²SCAN+rVV10": {"on_each_member's_sign": {"agree": 3, "disagree": 0}, "on_each_pair's_order": {"agree": 3, "disagree": 0}, "mean_difference": -0.393, "mean_absolute_difference_as_percent_of_the_mean_size": 57.0, "mean_absolute_difference_in_changes_between_members_as_percent_of_their_mean_size": 29.8}, "ωB97M-V against r²SCAN+rVV10": {"on_each_member's_sign": {"agree": 3, "disagree": 0}, "on_each_pair's_order": {"agree": 3, "disagree": 0}, "mean_difference": -0.157, "mean_absolute_difference_as_percent_of_the_mean_size": 22.7, "mean_absolute_difference_in_changes_between_members_as_percent_of_their_mean_size": 24.6}}}]}